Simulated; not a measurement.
{"material": "Pmn2₁ WTe₂(001) on P-1 HfZrO₄(110) [baddeleyite (110)]", "family": "metals on semiconductors and insulators", "design": {"substrate": "HfZrO4", "film": "WTe2", "fit": 1}, "method": "One abrupt interface between two stoichiometric slabs in vacuum, at 0 K, with the film strained to the substrate. Indices are on the axes of each space group's standard setting. Each crystal was relaxed beforehand in r²SCAN+rVV10 in VASP. The learned potential PET-MAD ranked its faces and endings, and with D3 chose the arrangement, and but for magnetic metals and some other magnets set the film's thinning and inner displacements and each slab's far face, which DFT holds as they are. r²SCAN+rVV10 in our DFT code (PAW, 480 eV, dipole correction) relaxed up to 6 Å on each side of the interface, and the same atoms of each slab alone, for up to three pairs of endings. The values are those of the pair with the highest work of separation less the cost of its two cuts, which is the potential's less what the bare slabs gain in DFT. Band edges are those of the unstrained bulk crystals in HSE06, plus any spin–orbit shift from r²SCAN in VASP, lined up by the atoms' potentials in each slab's middle, and followed to the interface along any field there.", "check_against_measurements": {"summary": "The barriers were compared with published measurements on 249 pairs, whatever face was measured and with a pair's two barriers related by its measured gap, and were 0.45 eV off for electrons and 0.53 for holes (root mean square), with the largest misses on wide gaps. Their differences between two substrates under one metal beat predicting none, though for electrons only narrowly without the gaps of over 5 eV, but those between two metals on one substrate didn't: they were 0.44 eV off against 0.38, though 70% of those measured at 0.2 eV or more had the right sign. The works were compared with those of 62 pairs, mostly from liquid drops on ceramics or glass and then raised by 28% (the median by which the solid metals' calculated surface energies exceed their liquids' measured surface tensions), and were 0.76 J/m² too high on average, most of all on nitrides, SiC and diamond, and their differences were worse than predicting none (1.04 against 0.54 J/m²). The dipole is unchecked. Where two metals' barriers were calculated to differ by 0.65 eV or more, the measured difference was typically a third of that, so a ranking of metals is the calculation's, and may not hold in real contacts. The 25 electron barriers that were calculated at 0.6 eV or less, with 1.5 eV or more for holes, were 0.5 eV too low on average. About a fifth of the library was added after this comparison: most of its magnets, ordered alloys and semimetals, every crystal of over 24 atoms, and those with Pr, Nd or a noble gas. Eleven electron barriers with those metals, seven of them Cr's, were then 0.77 eV off, or 0.43 without Cr on BN, which was 2.2 eV too low. Three more were stopped unfinished.", "properties": {"electron barrier": {"bar": "missed, with an error in a change of substrate of 0.63 eV, against a bar of 0.40 and 1.31 for predicting no change", "least_change_taken_as_resolved": "0.65 eV"}, "hole barrier": {"bar": "missed, with an error in a change of substrate of 0.80 eV, against a bar of 0.40 and 1.71 for predicting no change", "least_change_taken_as_resolved": "0.8 eV"}}, "failed": {"a barrier's change between two metals on one substrate": "an error of 0.44 eV, against a bar of 0.40 and 0.38 for predicting no change", "work of separation": "an error in a change of 1.04 J/m², against a bar of 0.45 and 0.54 for predicting no change"}}, "known_limit": "Against measurements of liquid metals on crystals with a gap, this method's works of separation did worse than predicting no change. They are those of ideal, clean faces, and can be many times the measured ones, above all on diamond, SiC and nitrides.", "warnings": ["HfZrO₄ is a small ordered cell, which stands for a crystal whose mixed atoms are usually disordered. Its gap and band edges may differ from a random one's by a few tenths of an eV.", "Nothing tests how far the two crystals would react in time, or whether this interface could be grown. Other faces, endings or oxygen contents can give very different values."], "caution": "Some of these results are doubtful; see the notes after them.", "substrate": {"formula": "HfZrO4", "space_group": "P-1", "lattice_lengths_A": [5.118, 5.194, 5.295], "face": "(110)", "cells_in_the_ending": 1, "outer_planes_before_relaxing": "ZrO₃, Hf at 0.5 Å, O at 0.8 Å, O at 1.5 Å", "on_the_relaxed_bare_face": "each element's outermost atom lies at a depth of 0.0 Å for O, 0.4 Å for Zr and 0.5 Å for Hf", "hse06_gap_eV": 5.37, "r2scan_rvv10_gap_without_spin_orbit_coupling_eV": 4.29, "spin_orbit_coupling_included": true, "bare_ionisation_energy_eV": 6.95, "bare_electron_affinity_eV": 1.58}, "film": {"formula": "WTe2", "space_group": "Pmn2_1", "lattice_lengths_A": [3.497, 6.279, 14.387], "face": "(001)", "cells_in_the_ending": 1, "outer_planes_before_relaxing": "Te, Te at 0.6 Å, W₂ at 2.1 Å", "on_the_relaxed_bare_face": "each element's outermost atom lies at a depth of 0.0 Å for Te and 1.9 Å for W", "note": "The lattice lengths are the unstrained crystal's, and the bare levels the strained film's.", "bare_work_function_eV": 4.7}, "fit": "5 cells of WTe₂(001) on 3 of HfZrO₄(110), with [1-10] along [1-10], in 114.9 Å² and 240 atoms; the film is strained by +4.1% and +0.5% in the plane and −3.1% along its normal", "values": {"electron_barrier_eV": 3.27, "hole_barrier_eV": 2.09, "work_of_separation_J_per_m2": 0.42, "shortest_distance_across_A": 2.91, "interface_dipole_eV": -0.16}, "standard_errors": {}, "definitions": {"electron_barrier_eV": "The substrate's conduction edge less the Fermi level.", "hole_barrier_eV": "The Fermi level less the substrate's valence edge.", "work_of_separation_J_per_m2": "The energy to part the interface into two relaxed slabs, with the film still strained.", "shortest_distance_across_A": "The shortest distance between an atom of the substrate and one of the film.", "interface_dipole_eV": "How far joining raises the film's levels against the substrate's, from where a common vacuum level puts them."}, "search": ["the learned potential PET-MAD, with D3's dispersion, relaxed 32 placings, and has a work of separation of 0.54 J/m² for this one", "HfZrO₄ ends, before relaxing and in one cell of its face, in ZrO₃, Hf at 0.5 Å, O at 0.8 Å, O at 1.5 Å", "WTe₂ ends, before relaxing and in one cell of its face, in Te, Te at 0.6 Å, W₂ at 2.1 Å", "HfZrO₄'s indices are on its ordered cell's axes, and its (110) is the (110) face of its parent baddeleyite"], "other_endings": [], "bonding": "shortest distance across 2.91 Å (Te–O, the film's atom first); contacts within 1.17 times their covalent radii and 0.7 Å of both atoms' shortest: Te–Zr 2.6 per nm² at 3.15–3.65 Å, Te–Hf 1.7 per nm² at 3.38–3.46 Å", "structure": {"cell_A": [[0.821, 7.237, 0.0], [-15.884, 0.0, 0.0], [0.0, 0.0, 43.2]], "symbols": "O O O Zr Hf O O Hf Zr O O O O O O Zr Hf O O Hf Zr O O O O O O Zr Hf O O Hf Zr O O O O O O Zr Hf O O Hf Zr O O O O O O Zr Hf O O Hf Zr O O O O O O Zr Hf O O Hf Zr O O O O O O Zr Hf O O Hf Zr O O O O O O Zr Hf O O Hf Zr O O O O O O Zr Hf O O Hf Zr O O O O O O Zr Hf O O Hf Zr O O O O O O Zr Hf O O Hf Zr O O O O O O Zr Hf O O Hf Zr O O O O O O Zr Hf O O Hf Zr O O O O O O Zr Hf O O Hf Zr O O O O O O Zr Hf O O Hf Zr O O O Te Te W W Te Te Te Te W W Te Te Te Te W W Te Te Te Te W W Te Te Te Te W W Te Te Te Te W W Te Te Te Te W W Te Te Te Te W W Te Te Te Te W W Te Te Te Te W W Te Te", "substrate_atoms": 180, "positions_from_the_learned_potential_A": [[-8.02, 4.17, 6.52], [-5.51, 4.26, 6.57], [-8.31, 7.14, 6.64], [-6.69, 2.58, 6.88], [-6.78, 5.89, 7.03], [-6.55, 0.48, 6.85], [-10.31, 2.27, 8.0], [-9.34, 4.07, 8.14], [-10.16, 0.23, 8.28], [-7.68, 2.7, 8.53], [-5.31, 5.78, 8.6], [-7.94, 5.69, 8.71], [-8.98, 0.66, 10.07], [-6.34, 0.75, 10.14], [-9.34, 3.63, 10.22], [-6.7, 6.22, 10.38], [-7.63, 2.38, 10.57], [-6.7, 4.19, 10.82], [-4.96, 5.94, 11.54], [-10.19, 0.52, 11.85], [-4.96, 3.95, 12.04], [-7.62, 6.56, 12.16], [-6.19, 2.16, 12.25], [-8.84, 2.22, 12.3], [-8.98, 4.41, 13.71], [-6.33, 4.47, 13.75], [-10.2, 0.07, 13.85], [-7.56, 2.68, 13.97], [-7.63, 6.11, 14.16], [-7.57, 0.68, 14.47], [-5.79, 2.43, 15.16], [-4.91, 4.24, 15.47], [-5.8, 0.43, 15.66], [-8.45, 3.04, 15.78], [-6.21, 5.88, 15.88], [-8.85, 5.94, 15.93], [-9.81, 0.89, 17.33], [-7.16, 0.95, 17.38], [-4.92, 3.79, 17.47], [-7.57, 6.4, 17.59], [-8.46, 2.59, 17.78], [-7.58, 4.4, 18.09], [-5.83, 6.16, 18.81], [-5.74, 0.73, 19.08], [-5.84, 4.12, 19.25], [-8.48, 6.72, 19.42], [-7.02, 2.35, 19.49], [-9.66, 2.44, 19.56], [-9.89, 4.63, 20.94], [-7.21, 4.57, 21.02], [-5.7, 0.39, 21.12], [-8.46, 2.86, 21.36], [-8.48, 6.26, 21.5], [-8.34, 0.83, 21.7], [-6.75, 2.61, 22.73], [-5.72, 4.43, 22.6], [-6.66, 0.49, 22.84], [-9.46, 3.22, 23.02], [-7.01, 6.04, 23.07], [-9.79, 6.15, 23.1], [-2.73, 4.17, 6.52], [-0.22, 4.26, 6.57], [-3.02, 7.14, 6.64], [-1.39, 2.58, 6.88], [-1.48, 5.89, 7.03], [-1.25, 0.48, 6.85], [-5.01, 2.27, 8.0], [-4.04, 4.07, 8.14], [-4.87, 0.23, 8.28], [-2.39, 2.7, 8.53], [-0.02, 5.78, 8.6], [-2.64, 5.69, 8.71], [-3.68, 0.66, 10.07], [-1.04, 0.75, 10.14], [-4.04, 3.63, 10.22], [-1.41, 6.22, 10.38], [-2.33, 2.38, 10.57], [-1.41, 4.19, 10.82], [0.34, 5.94, 11.54], [-4.9, 0.52, 11.85], [0.33, 3.95, 12.04], [-2.32, 6.56, 12.16], [-0.9, 2.16, 12.25], [-3.54, 2.22, 12.3], [-3.68, 4.41, 13.71], [-1.04, 4.47, 13.75], [-4.91, 0.07, 13.85], [-2.26, 2.68, 13.97], [-2.33, 6.11, 14.16], [-2.27, 0.68, 14.47], [-0.5, 2.43, 15.16], [0.39, 4.24, 15.47], [-0.5, 0.43, 15.66], [-3.16, 3.04, 15.78], [-0.91, 5.88, 15.88], [-3.56, 5.94, 15.93], [-4.52, 0.89, 17.33], [-1.87, 0.95, 17.38], [0.38, 3.79, 17.47], [-2.28, 6.4, 17.59], [-3.17, 2.59, 17.78], [-2.29, 4.4, 18.09], [-0.54, 6.16, 18.81], [-0.43, 0.73, 19.07], [-0.53, 4.13, 19.25], [-3.2, 6.73, 19.4], [-1.72, 2.36, 19.48], [-4.38, 2.43, 19.54], [-4.58, 4.65, 20.88], [-1.91, 4.59, 20.99], [-0.38, 0.42, 21.1], [-3.16, 2.88, 21.29], [-3.2, 6.29, 21.46], [-3.05, 0.86, 21.62], [-1.47, 2.64, 22.67], [-0.46, 4.47, 22.59], [-1.39, 0.56, 22.78], [-4.15, 3.22, 22.94], [-1.74, 6.11, 23.0], [-4.48, 6.12, 23.08], [-13.32, 4.17, 6.52], [-10.8, 4.26, 6.57], [-13.61, 7.14, 6.64], [-11.98, 2.58, 6.88], [-12.07, 5.89, 7.03], [-11.84, 0.48, 6.85], [-15.6, 2.27, 8.0], [-14.63, 4.07, 8.14], [-15.46, 0.23, 8.28], [-12.98, 2.7, 8.53], [-10.61, 5.78, 8.6], [-13.23, 5.69, 8.71], [-14.27, 0.66, 10.07], [-11.63, 0.75, 10.14], [-14.63, 3.63, 10.22], [-12.0, 6.22, 10.38], [-12.92, 2.38, 10.57], [-11.99, 4.19, 10.82], [-10.25, 5.94, 11.54], [-15.49, 0.52, 11.85], [-10.26, 3.95, 12.04], [-12.91, 6.56, 12.16], [-11.49, 2.16, 12.25], [-14.13, 2.22, 12.3], [-14.27, 4.41, 13.71], [-11.62, 4.47, 13.75], [-15.5, 0.07, 13.85], [-12.85, 2.68, 13.97], [-12.92, 6.11, 14.16], [-12.86, 0.68, 14.47], [-11.08, 2.43, 15.16], [-10.2, 4.24, 15.47], [-11.09, 0.43, 15.66], [-13.75, 3.04, 15.78], [-11.5, 5.88, 15.88], [-14.15, 5.94, 15.93], [-15.11, 0.89, 17.33], [-12.46, 0.95, 17.38], [-10.21, 3.79, 17.47], [-12.87, 6.4, 17.59], [-13.76, 2.59, 17.78], [-12.87, 4.4, 18.09], [-11.13, 6.16, 18.82], [-11.02, 0.73, 19.08], [-11.12, 4.12, 19.27], [-13.78, 6.73, 19.41], [-12.31, 2.36, 19.49], [-14.96, 2.44, 19.56], [-15.17, 4.66, 20.9], [-12.5, 4.57, 21.04], [-10.95, 0.41, 21.1], [-13.77, 2.89, 21.36], [-13.78, 6.28, 21.48], [-13.64, 0.85, 21.66], [-12.08, 2.61, 22.76], [-11.03, 4.44, 22.66], [-11.96, 0.52, 22.77], [-14.78, 3.27, 23.0], [-12.33, 6.08, 23.06], [-15.11, 6.17, 23.07], [-12.75, 3.11, 36.68], [-12.33, 6.69, 36.07], [-11.31, 4.36, 34.74], [-12.1, 1.61, 34.53], [-13.6, 5.07, 33.23], [-10.65, 2.86, 32.59], [-12.06, 6.1, 29.89], [-12.38, 2.5, 29.13], [-13.31, 4.85, 27.85], [-13.61, 0.36, 27.76], [-11.15, 4.15, 26.21], [-14.13, 6.32, 25.79], [-0.21, 1.66, 36.68], [0.22, 5.24, 36.07], [-14.65, 2.92, 34.74], [-15.44, 0.16, 34.53], [-1.06, 3.62, 33.23], [-13.99, 1.41, 32.59], [-15.37, 4.51, 29.65], [-0.04, 0.96, 29.16], [-1.08, 3.22, 27.8], [-0.28, 6.03, 27.59], [-14.55, 2.69, 26.44], [-1.54, 4.7, 25.63], [-3.55, 0.22, 36.68], [-3.12, 3.8, 36.07], [-2.11, 1.47, 34.74], [-2.07, 5.95, 34.53], [-4.4, 2.17, 33.23], [-0.63, 7.2, 32.59], [-2.9, 3.27, 29.78], [-2.43, 6.9, 29.13], [-4.17, 2.0, 27.77], [-3.37, 4.82, 27.58], [-2.0, 1.14, 26.17], [-5.05, 3.58, 25.81], [-6.07, 6.01, 36.68], [-6.46, 2.35, 36.07], [-5.45, 0.02, 34.74], [-5.41, 4.51, 34.53], [-7.74, 0.73, 33.23], [-3.97, 5.75, 32.59], [-6.14, 1.7, 29.66], [-5.78, 5.32, 29.01], [-7.63, 0.43, 27.76], [-7.08, 3.19, 27.62], [-4.49, 7.12, 26.26], [-8.26, 1.89, 25.56], [-9.41, 4.56, 36.68], [-9.81, 0.9, 36.07], [-7.97, 5.81, 34.74], [-8.76, 3.06, 34.53], [-10.26, 6.52, 33.23], [-7.31, 4.3, 32.59], [-9.52, 0.25, 29.71], [-9.18, 3.94, 29.21], [-10.26, 6.21, 27.87], [-10.02, 1.88, 27.61], [-7.98, 5.56, 26.32], [-11.67, 0.63, 25.87]], "relaxed_positions_A": [[-8.02, 4.17, 6.52], [-5.51, 4.26, 6.57], [-8.31, 7.14, 6.64], [-6.69, 2.58, 6.88], [-6.78, 5.89, 7.03], [-6.55, 0.48, 6.85], [-10.31, 2.27, 8.0], [-9.34, 4.07, 8.14], [-10.16, 0.23, 8.28], [-7.68, 2.7, 8.53], [-5.31, 5.78, 8.6], [-7.94, 5.69, 8.71], [-8.98, 0.66, 10.07], [-6.34, 0.75, 10.14], [-9.34, 3.63, 10.22], [-6.7, 6.22, 10.38], [-7.63, 2.38, 10.57], [-6.7, 4.19, 10.82], [-4.96, 5.94, 11.54], [-10.19, 0.52, 11.85], [-4.96, 3.95, 12.04], [-7.62, 6.56, 12.16], [-6.19, 2.16, 12.25], [-8.84, 2.22, 12.3], [-8.98, 4.41, 13.71], [-6.33, 4.47, 13.75], [-10.2, 0.07, 13.85], [-7.56, 2.68, 13.97], [-7.63, 6.11, 14.16], [-7.57, 0.68, 14.47], [-5.79, 2.43, 15.16], [-4.91, 4.24, 15.47], [-5.8, 0.43, 15.66], [-8.45, 3.04, 15.78], [-6.21, 5.88, 15.88], [-8.85, 5.94, 15.93], [-9.81, 0.89, 17.33], [-7.16, 0.95, 17.38], [-4.92, 3.79, 17.47], [-7.57, 6.4, 17.59], [-8.46, 2.59, 17.78], [-7.58, 4.4, 18.09], [-5.83, 6.15, 18.81], [-5.74, 0.72, 19.07], [-5.84, 4.12, 19.25], [-8.48, 6.72, 19.41], [-7.03, 2.35, 19.5], [-9.67, 2.44, 19.56], [-9.88, 4.63, 20.93], [-7.21, 4.57, 21.02], [-5.69, 0.4, 21.11], [-8.47, 2.86, 21.35], [-8.48, 6.27, 21.49], [-8.34, 0.83, 21.68], [-6.78, 2.62, 22.76], [-5.74, 4.45, 22.58], [-6.66, 0.51, 22.8], [-9.49, 3.21, 23.01], [-7.02, 6.05, 23.06], [-9.8, 6.15, 23.1], [-2.73, 4.17, 6.52], [-0.22, 4.26, 6.57], [-3.02, 7.14, 6.64], [-1.39, 2.58, 6.88], [-1.48, 5.89, 7.03], [-1.25, 0.48, 6.85], [-5.01, 2.27, 8.0], [-4.04, 4.07, 8.14], [-4.87, 0.23, 8.28], [-2.39, 2.7, 8.53], [-0.02, 5.78, 8.6], [-2.64, 5.69, 8.71], [-3.68, 0.66, 10.07], [-1.04, 0.75, 10.14], [-4.04, 3.63, 10.22], [-1.41, 6.22, 10.38], [-2.33, 2.38, 10.57], [-1.41, 4.19, 10.82], [0.34, 5.94, 11.54], [-4.9, 0.52, 11.85], [0.33, 3.95, 12.04], [-2.32, 6.56, 12.16], [-0.9, 2.16, 12.25], [-3.54, 2.22, 12.3], [-3.68, 4.41, 13.71], [-1.04, 4.47, 13.75], [-4.91, 0.07, 13.85], [-2.26, 2.68, 13.97], [-2.33, 6.11, 14.16], [-2.27, 0.68, 14.47], [-0.5, 2.43, 15.16], [0.39, 4.24, 15.47], [-0.5, 0.43, 15.66], [-3.16, 3.04, 15.78], [-0.91, 5.88, 15.88], [-3.56, 5.94, 15.93], [-4.52, 0.89, 17.33], [-1.87, 0.95, 17.38], [0.38, 3.79, 17.47], [-2.28, 6.4, 17.59], [-3.17, 2.59, 17.78], [-2.29, 4.4, 18.09], [-0.53, 6.16, 18.81], [-0.43, 0.73, 19.07], [-0.53, 4.13, 19.25], [-3.19, 6.73, 19.4], [-1.73, 2.36, 19.49], [-4.39, 2.43, 19.55], [-4.58, 4.66, 20.88], [-1.91, 4.6, 20.99], [-0.38, 0.42, 21.1], [-3.16, 2.89, 21.28], [-3.19, 6.29, 21.46], [-3.05, 0.86, 21.61], [-1.49, 2.65, 22.7], [-0.47, 4.47, 22.59], [-1.4, 0.57, 22.77], [-4.18, 3.2, 22.92], [-1.75, 6.11, 23.02], [-4.5, 6.13, 23.09], [-13.32, 4.17, 6.52], [-10.8, 4.26, 6.57], [-13.61, 7.14, 6.64], [-11.98, 2.58, 6.88], [-12.07, 5.89, 7.03], [-11.84, 0.48, 6.85], [-15.6, 2.27, 8.0], [-14.63, 4.07, 8.14], [-15.46, 0.23, 8.28], [-12.98, 2.7, 8.53], [-10.61, 5.78, 8.6], [-13.23, 5.69, 8.71], [-14.27, 0.66, 10.07], [-11.63, 0.75, 10.14], [-14.63, 3.63, 10.22], [-12.0, 6.22, 10.38], [-12.92, 2.38, 10.57], [-11.99, 4.19, 10.82], [-10.25, 5.94, 11.54], [-15.49, 0.52, 11.85], [-10.26, 3.95, 12.04], [-12.91, 6.56, 12.16], [-11.49, 2.16, 12.25], [-14.13, 2.22, 12.3], [-14.27, 4.41, 13.71], [-11.62, 4.47, 13.75], [-15.5, 0.07, 13.85], [-12.85, 2.68, 13.97], [-12.92, 6.11, 14.16], [-12.86, 0.68, 14.47], [-11.08, 2.43, 15.16], [-10.2, 4.24, 15.47], [-11.09, 0.43, 15.66], [-13.75, 3.04, 15.78], [-11.5, 5.88, 15.88], [-14.15, 5.94, 15.93], [-15.11, 0.89, 17.33], [-12.46, 0.95, 17.38], [-10.21, 3.79, 17.47], [-12.87, 6.4, 17.59], [-13.76, 2.59, 17.78], [-12.87, 4.4, 18.09], [-11.12, 6.16, 18.82], [-11.02, 0.72, 19.07], [-11.12, 4.12, 19.26], [-13.77, 6.73, 19.41], [-12.32, 2.35, 19.5], [-14.97, 2.45, 19.56], [-15.17, 4.66, 20.9], [-12.5, 4.59, 21.04], [-10.95, 0.41, 21.1], [-13.77, 2.89, 21.34], [-13.79, 6.29, 21.48], [-13.64, 0.85, 21.65], [-12.09, 2.63, 22.76], [-11.04, 4.45, 22.64], [-11.97, 0.54, 22.76], [-14.79, 3.26, 22.98], [-12.34, 6.08, 23.07], [-15.12, 6.19, 23.09], [-12.8, 3.21, 36.81], [-12.38, 6.79, 36.2], [-11.36, 4.47, 34.87], [-12.15, 1.71, 34.66], [-13.66, 5.17, 33.36], [-10.7, 2.96, 32.73], [-12.0, 5.96, 29.92], [-12.43, 2.4, 29.26], [-13.43, 4.71, 27.98], [-13.53, 0.24, 27.79], [-11.16, 4.03, 26.39], [-14.07, 6.2, 25.81], [-0.26, 1.77, 36.81], [0.16, 5.35, 36.2], [-14.7, 3.02, 34.87], [-15.49, 0.27, 34.66], [-1.11, 3.72, 33.36], [-14.04, 1.51, 32.73], [-15.37, 4.52, 29.89], [0.08, 0.94, 29.26], [-0.9, 3.26, 27.94], [-0.12, 6.01, 27.71], [-14.5, 2.55, 26.43], [-1.55, 4.72, 25.78], [-3.6, 0.32, 36.81], [-3.18, 3.9, 36.2], [-2.16, 1.57, 34.87], [-2.13, 6.06, 34.66], [-4.45, 2.28, 33.36], [-0.68, 7.3, 32.73], [-2.83, 3.09, 29.83], [-2.42, 6.74, 29.18], [-4.25, 1.82, 27.88], [-3.5, 4.59, 27.67], [-1.93, 1.09, 26.34], [-4.98, 3.37, 25.77], [-6.12, 6.11, 36.81], [-6.52, 2.45, 36.2], [-5.5, 0.12, 34.87], [-5.47, 4.61, 34.66], [-7.8, 0.83, 33.36], [-4.02, 5.85, 32.73], [-6.13, 1.63, 29.85], [-5.76, 5.29, 29.21], [-7.61, 0.38, 27.94], [-6.86, 3.13, 27.72], [-4.52, 6.94, 26.35], [-8.27, 1.87, 25.76], [-9.46, 4.66, 36.81], [-9.86, 1.0, 36.2], [-8.02, 5.91, 34.87], [-8.81, 3.16, 34.66], [-10.32, 6.62, 33.36], [-7.36, 4.41, 32.73], [-9.48, 0.2, 29.9], [-9.09, 3.85, 29.26], [-10.1, 6.17, 27.97], [-10.14, 1.72, 27.74], [-7.86, 5.46, 26.4], [-11.62, 0.47, 25.88]], "largest_force_eV_per_A": 0.071}, "notes_on_the_results": {"warnings": ["WTe₂ has few states at its Fermi level, which its faces, strain or doping can therefore move, and it's calculated without spin–orbit coupling."]}, "run_times": ["structure search with the learned potential PET-MAD and D3 (240 atoms): 435 s on 16 vCPUs (Intel Xeon).", "r²SCAN+rVV10 potentials and edges of a bulk crystal in our DFT code (12 atoms): 6 s on 16 vCPUs (AMD EPYC).", "HSE06 band edges of a bulk crystal in our DFT code (12 atoms): 9 s on 16 vCPUs (AMD EPYC).", "r²SCAN+rVV10 relaxation of a slab in our DFT code, 3 runs (60 to 240 atoms): 188 to 3,784 s each on 16 vCPUs (AMD EPYC).", "r²SCAN+rVV10 single point of a slab in our DFT code (240 atoms): 544 s on 60 vCPUs (Intel Xeon).", "r²SCAN+rVV10 single point of a slab in our DFT code, 2 runs (60 to 180 atoms): 50 to 301 s each on 16 vCPUs (AMD EPYC)."]}